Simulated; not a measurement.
{"series": "Thermal ALD from MoCp(CO)2(NO) and O3", "what_changes": "the film or its face", "about": "These values are gathered from the members' own records, and the series may have further members that aren't given here. A pair of members is compared in the methods that have both. The methods disagree on it if two put it in opposite orders, each by more than any stated margin, and it's otherwise too close to tell if one is within that margin. Signs are counted likewise. A percentage is null where the mean size is within the margin. Agreement between methods doesn't show that they're right.", "quantities": [{"quantity": "the lowest temperature at which the film grows, limited or not, in K", "methods_and_checks": ["Our own mean-field simulations of thermal ALD on one face of the film, every 25 °C from 50 to 650 °C, with rate constants from plane-wave DFT: rev-vdW-DF2's structures and vibrations, and each functional's single points. Doses are 10 Pa of the precursor for 2 s and 100 Pa of each co-reactant for 10 s. optB88-vdW is close kin to rev-vdW-DF2, and RPBE has no dispersion, which can give a molecule a false barrier to landing. The model has only the film's own surface and buries free carbon only where a quantity says so, so it can miss the decomposition that ends a real window. It assumes that by-products never return, so that an uphill cycle can run, that a dose of Si or B limits itself, and that just one layer of a compound film can react in a cycle, and mixes freely. It also assumes that H and a co-reactant's own species don't crowd the precursor's, though in DFT's layers they do. Many windows rest on that, so a note gives rev-vdW-DF2's value with shared crowding where it differs. Each cycle has its own list of steps, whose choice can change a carbon-bearing precursor's growth hundreds of times, and decide whether there is any. A full layer can jam, since a step's products need their whole size in it, which can give a false lack of growth. Growth can be very sensitive to those sizes: making one residue 7% smaller cut one cycle's a hundredfold, and giving fragments that differ only in H their own sizes, in place of one, moved some onsets by over 200 K, in several functionals alike. Growth counts as the film's where it's near its composition, the precursor doesn't go on depositing with its residues, and no one foreign solid stays favoured, with over one atom a nm² of its foreign elements on the face, through all the doses (in unlimited growth, the precursor's) of the last cycle, or of most of the last ones where they swing. One usually is after some dose, so a real film may be impure. Growth doesn't count as self-limited where a longer dose of the precursor, or of a co-reactant with Al or Zn, was found to raise the deposit steeply, to several layers. All four functionals put every checked deposition from a halide, a carbonyl or RuO4 too far uphill, by about half of its enthalpy's mean size, so a lack of growth, or etching, may be false even where they agree. This model missed our pass mark against published processes (70% of each outcome right, and temperatures within 50 K, better than guessing their median and 75% in order). So did an earlier version, whose cases guided its changes. It ran at its own doses, on flat faces, and is fitted to no case, but wasn't built blind to any. Growth counted, self-limited or not, at any temperature that the paper tried, unless one foreign solid stayed favoured. The figures are rev-vdW-DF2's. Its new cases are too few for a pass. Of 6 processes that grew the metal, it grew it in 3, but all of those are just old cases with one more dose. In 6 that grew an oxide or a nitride, it grew no metal, but nothing else either. For 7 precursors, its temperatures of decomposition were a mean 219 K from the published ones (42% of the absolute temperature; +162 K with its sign), or 120 K (23%; +40 K) if their carbon can become graphite, against 85 K for guessing their median. Many of the published ones are only upper bounds, and one is disputed. On the old cases, which are no test of the changes, it grew the metal in 19 of the 24 that did (RPBE in 4, and rev-vdW-DF2 in 2 if every adsorbate crowds every other), and wrongly in 3 of the 11 that didn't. It was off by 78 K (16%; +58 K) in 18 lowest reported temperatures of growth, against 47 K for guessing, and by 267 K (50%; +255 K) in 8 of decomposition, or 126 K (24%; +37 K) with graphite, against 86 K. Temperatures outside 50 to 650 °C count as those ends, and without graphite 9 of the 15 precursors didn't decompose below 650 °C. Most of the processes that grew the metal burn the ligands of Ru, Rh or Ir, and none confirms the model's growth from a chloride, or of a silicide or an aluminide. The model also missed our pass mark on published processes for Co, Cu, Ni, Pt, W and four nitrides, with no silicide or aluminide among them. They were listed beforehand, but the model was then changed after runs on closely related cycles, and a few weren't calculated. In rev-vdW-DF2 it grew the metal in 13 of 15 that did (7 if every adsorbate crowds every other, and 4 in RPBE), though two of those were only a Cu precursor's own decomposition. The count stayed at 13 until more of nitrogen's steps were added, which made it 14, but that came after these results had been seen, so the gain is no test. It grew the metal in just 2 of 12 more that had been set aside as poorer tests. It grew a conducting nitride in 2 of 10 that did, and only from 450 °C. Of 28 that gave an oxide, another nitride or nothing, it wrongly grew the conductor in 11 (4 with that crowding), and nothing in 14. With O₂ or O₃ as the only co-reactant, all 12 processes of Co, Cu, Ni and W really gave oxides, but it gave the metal in 7. It was off by a mean 122 K (23% of the absolute temperature; +89 K with its sign) in 11 lowest reported temperatures of growth, most of all on the nitrides, against 79 K for guessing their median. In 11 temperatures of decomposition, many only bounds and none on Cu or Ni, it was off by 264 K (51%; +264 K), or 135 K (26%; +84 K) with graphite, against 66 K. Those figures count as 650 °C the 2 that didn't grow below that, and the 7 that didn't decompose (1 with graphite)."], "members": [{"member": "Mo(110)", "note": "With shared crowding, none. The cycles already deposit from 548 K in rev-vdW-DF2 (solid MoO2), 548 K in r²SCAN+rVV10 (solid MoO2), 548 K in optB88-vdW (solid MoO2) and 573 K in RPBE (solid Mo4O11), and only the favouring of that solid keeps this from counting. How much of it would form wasn't calculated. With O2 or O3 alone, all 12 checked published processes of Co, Cu, Ni and W gave oxides, which can't grow in these cycles, so the growth of metallic Mo is probably false. The precursor's carbon has no sink in the model's main runs, so any that stays shuts the face, and limits the growth by assumption. A lack of deposition by the precursor alone, or a window's upper end, is therefore no sign that it's stable. In the other limit, if its carbon can also become graphite with no barrier, which may be too easy, the precursor alone first goes on depositing at 575 °C in rev-vdW-DF2. Only bare C atoms and chains become graphite, so any other fragments can jam the face, and delay that by over 100 K. At 275 and 450 °C in rev-vdW-DF2; 350 °C in r²SCAN+rVV10; 275 °C in optB88-vdW; 300 °C in RPBE the cycles don't settle, but swing, and their mean is given. Such swings need the model's uniform layer, and may not be real. Near or below the simulated amounts of O*, DFT's layers rebuild the face or react, so their saturation is unsure, and a real face may go on reacting.", "rev-vdW-DF2": 723.0, "r²SCAN+rVV10": 798.0, "optB88-vdW": 723.0, "RPBE": 748.0}, {"member": "Mo(111)", "note": "With shared crowding, none. The cycles already deposit from 573 K in rev-vdW-DF2 (solid MoO2), 573 K in r²SCAN+rVV10 (solid MoO2), 573 K in optB88-vdW (solid MoO2) and 623 K in RPBE (solid Mo4O11), and only the favouring of that solid keeps this from counting. How much of it would form wasn't calculated. At 375 °C rev-vdW-DF2 favours solid C after MoCp(CO)2(NO), by 0.74 eV an atom; and MoO2 after O3, by 1.54 eV an atom. The model keeps such atoms on top, for another dose to remove, so a real film may be less pure, or that solid. With O2 or O3 alone, all 12 checked published processes of Co, Cu, Ni and W gave oxides, which can't grow in these cycles, so the growth of metallic Mo is probably false. As the precursor lands, a ligand already lets go of much of its hold on the metal, so its binding includes that, and its first barriers aren't those of the whole molecule. Whether a search finds such a form is partly chance, and can make similar precursors' binding differ by over 2 eV. The precursor's carbon has no sink in the model's main runs, so any that stays shuts the face, and limits the growth by assumption. A lack of deposition by the precursor alone, or a window's upper end, is therefore no sign that it's stable. In the other limit, if its carbon can also become graphite with no barrier, which may be too easy, the precursor alone first goes on depositing at 300 °C in rev-vdW-DF2. Only bare C atoms and chains become graphite, so any other fragments can jam the face, and delay that by over 100 K. MoO3 leaves as fast as its vapour pressure in the model allows at 625 to 650 °C in rev-vdW-DF2; 350 to 375 °C in RPBE. That rate is an upper bound, and the pressure can be several powers of ten off, so any etching, onset or end of growth there is unsure. Up to 400 °C the film is etched as MoO3 in only some functionals (375 °C in RPBE), so that may be their error. At 375 °C that gas's vapour pressure is about 1e-15 Pa in rev-vdW-DF2, 1e-18 Pa in r²SCAN+rVV10, 1e-16 Pa in optB88-vdW and 1e-4 Pa in RPBE. Near or below the simulated amounts of O*, DFT's layers rebuild the face or react, so their saturation is unsure, and a real face may go on reacting.", "rev-vdW-DF2": 598.0, "r²SCAN+rVV10": 648.0, "optB88-vdW": 623.0, "RPBE": 673.0}, {"member": "Mo(321)", "note": "With shared crowding, none. The cycles already deposit from 548 K in rev-vdW-DF2 (solid MoO2), 498 K in r²SCAN+rVV10 (solid MoO2), 548 K in optB88-vdW (solid MoO2) and 523 K in RPBE (solid Mo4O11), and only the favouring of that solid keeps this from counting. How much of it would form wasn't calculated. At 350 °C rev-vdW-DF2 favours solid C after MoCp(CO)2(NO), by 0.80 eV an atom; and MoO2 after O3, by 1.69 eV an atom. The model keeps such atoms on top, for another dose to remove, so a real film may be less pure, or that solid. With O2 or O3 alone, all 12 checked published processes of Co, Cu, Ni and W gave oxides, which can't grow in these cycles, so the growth of metallic Mo is probably false. In the model all sites are alike, and each fragment and top has the best place that was found, so on this face every site can act as the step's edge, and the terraces have no paths of their own. The precursor's carbon has no sink in the model's main runs, so any that stays shuts the face, and limits the growth by assumption. A lack of deposition by the precursor alone, or a window's upper end, is therefore no sign that it's stable. In the other limit, if its carbon can also become graphite with no barrier, which may be too easy, the precursor alone first goes on depositing at 525 °C in rev-vdW-DF2. Only bare C atoms and chains become graphite, so any other fragments can jam the face, and delay that by over 100 K. MoO3 leaves as fast as its vapour pressure in the model allows at 300 to 375 °C in RPBE. That rate is an upper bound, and the pressure can be several powers of ten off, so any etching, onset or end of growth there is unsure. At 150 to 175 °C in rev-vdW-DF2; 225 °C in r²SCAN+rVV10; 275 °C in optB88-vdW the cycles don't settle, but swing, and their mean is given. Such swings need the model's uniform layer, and may not be real. Near or below the simulated amounts of C*, NO* and O*, DFT's layers rebuild the face or react, so their saturation is unsure, and a real face may go on reacting.", "rev-vdW-DF2": 573.0, "r²SCAN+rVV10": 648.0, "optB88-vdW": 598.0, "RPBE": 598.0}], "agreement": {"margin": 25.0, "all methods but RPBE": {"on_each_member's_sign": {"agree": 3, "disagree": 0}, "on_each_pair's_order": {"agree": 2, "disagree": 0, "too_close_to_tell": 1}}, "all methods": {"on_each_member's_sign": {"agree": 3, "disagree": 0}, "on_each_pair's_order": {"agree": 2, "disagree": 0, "too_close_to_tell": 1}}, "r²SCAN+rVV10 against rev-vdW-DF2": {"on_each_member's_sign": {"agree": 3, "disagree": 0}, "on_each_pair's_order": {"agree": 2, "disagree": 0, "too_close_to_tell": 1}, "mean_difference": 66.7, "mean_absolute_difference_as_percent_of_the_mean_size": 10.6, "mean_absolute_difference_in_changes_between_members_as_percent_of_their_mean_size": 16.7}, "optB88-vdW against rev-vdW-DF2": {"on_each_member's_sign": {"agree": 3, "disagree": 0}, "on_each_pair's_order": {"agree": 2, "disagree": 0, "too_close_to_tell": 1}, "mean_difference": 16.7, "mean_absolute_difference_as_percent_of_the_mean_size": 2.6, "mean_absolute_difference_in_changes_between_members_as_percent_of_their_mean_size": 16.7}, "RPBE against rev-vdW-DF2": {"on_each_member's_sign": {"agree": 3, "disagree": 0}, "on_each_pair's_order": {"agree": 2, "disagree": 0, "too_close_to_tell": 1}, "mean_difference": 41.7, "mean_absolute_difference_as_percent_of_the_mean_size": 6.6, "mean_absolute_difference_in_changes_between_members_as_percent_of_their_mean_size": 33.3}}}, {"quantity": "the lowest temperature at which one dose of the precursor by itself leaves a C atom a nm² in broken ligands, in K", "methods_and_checks": ["Our own mean-field simulations of thermal ALD on one face of the film, every 25 °C from 50 to 650 °C, with rate constants from plane-wave DFT: rev-vdW-DF2's structures and vibrations, and each functional's single points. Doses are 10 Pa of the precursor for 2 s and 100 Pa of each co-reactant for 10 s. optB88-vdW is close kin to rev-vdW-DF2, and RPBE has no dispersion, which can give a molecule a false barrier to landing. The model has only the film's own surface and buries free carbon only where a quantity says so, so it can miss the decomposition that ends a real window. It assumes that by-products never return, so that an uphill cycle can run, that a dose of Si or B limits itself, and that just one layer of a compound film can react in a cycle, and mixes freely. It also assumes that H and a co-reactant's own species don't crowd the precursor's, though in DFT's layers they do. Many windows rest on that, so a note gives rev-vdW-DF2's value with shared crowding where it differs. Each cycle has its own list of steps, whose choice can change a carbon-bearing precursor's growth hundreds of times, and decide whether there is any. A full layer can jam, since a step's products need their whole size in it, which can give a false lack of growth. Growth can be very sensitive to those sizes: making one residue 7% smaller cut one cycle's a hundredfold, and giving fragments that differ only in H their own sizes, in place of one, moved some onsets by over 200 K, in several functionals alike. Growth counts as the film's where it's near its composition, the precursor doesn't go on depositing with its residues, and no one foreign solid stays favoured, with over one atom a nm² of its foreign elements on the face, through all the doses (in unlimited growth, the precursor's) of the last cycle, or of most of the last ones where they swing. One usually is after some dose, so a real film may be impure. Growth doesn't count as self-limited where a longer dose of the precursor, or of a co-reactant with Al or Zn, was found to raise the deposit steeply, to several layers. All four functionals put every checked deposition from a halide, a carbonyl or RuO4 too far uphill, by about half of its enthalpy's mean size, so a lack of growth, or etching, may be false even where they agree. This model missed our pass mark against published processes (70% of each outcome right, and temperatures within 50 K, better than guessing their median and 75% in order). So did an earlier version, whose cases guided its changes. It ran at its own doses, on flat faces, and is fitted to no case, but wasn't built blind to any. Growth counted, self-limited or not, at any temperature that the paper tried, unless one foreign solid stayed favoured. The figures are rev-vdW-DF2's. Its new cases are too few for a pass. Of 6 processes that grew the metal, it grew it in 3, but all of those are just old cases with one more dose. In 6 that grew an oxide or a nitride, it grew no metal, but nothing else either. For 7 precursors, its temperatures of decomposition were a mean 219 K from the published ones (42% of the absolute temperature; +162 K with its sign), or 120 K (23%; +40 K) if their carbon can become graphite, against 85 K for guessing their median. Many of the published ones are only upper bounds, and one is disputed. On the old cases, which are no test of the changes, it grew the metal in 19 of the 24 that did (RPBE in 4, and rev-vdW-DF2 in 2 if every adsorbate crowds every other), and wrongly in 3 of the 11 that didn't. It was off by 78 K (16%; +58 K) in 18 lowest reported temperatures of growth, against 47 K for guessing, and by 267 K (50%; +255 K) in 8 of decomposition, or 126 K (24%; +37 K) with graphite, against 86 K. Temperatures outside 50 to 650 °C count as those ends, and without graphite 9 of the 15 precursors didn't decompose below 650 °C. Most of the processes that grew the metal burn the ligands of Ru, Rh or Ir, and none confirms the model's growth from a chloride, or of a silicide or an aluminide. The model also missed our pass mark on published processes for Co, Cu, Ni, Pt, W and four nitrides, with no silicide or aluminide among them. They were listed beforehand, but the model was then changed after runs on closely related cycles, and a few weren't calculated. In rev-vdW-DF2 it grew the metal in 13 of 15 that did (7 if every adsorbate crowds every other, and 4 in RPBE), though two of those were only a Cu precursor's own decomposition. The count stayed at 13 until more of nitrogen's steps were added, which made it 14, but that came after these results had been seen, so the gain is no test. It grew the metal in just 2 of 12 more that had been set aside as poorer tests. It grew a conducting nitride in 2 of 10 that did, and only from 450 °C. Of 28 that gave an oxide, another nitride or nothing, it wrongly grew the conductor in 11 (4 with that crowding), and nothing in 14. With O₂ or O₃ as the only co-reactant, all 12 processes of Co, Cu, Ni and W really gave oxides, but it gave the metal in 7. It was off by a mean 122 K (23% of the absolute temperature; +89 K with its sign) in 11 lowest reported temperatures of growth, most of all on the nitrides, against 79 K for guessing their median. In 11 temperatures of decomposition, many only bounds and none on Cu or Ni, it was off by 264 K (51%; +264 K), or 135 K (26%; +84 K) with graphite, against 66 K. Those figures count as 650 °C the 2 that didn't grow below that, and the 7 that didn't decompose (1 with graphite)."], "members": [{"member": "Mo(110)", "note": "With shared crowding, 698 K. The precursor's carbon has no sink in the model's main runs, so any that stays shuts the face, and limits the growth by assumption. A lack of deposition by the precursor alone, or a window's upper end, is therefore no sign that it's stable. In the other limit, if its carbon can also become graphite with no barrier, which may be too easy, the precursor alone first goes on depositing at 575 °C in rev-vdW-DF2. Only bare C atoms and chains become graphite, so any other fragments can jam the face, and delay that by over 100 K. Near or below the simulated amounts of O*, DFT's layers rebuild the face or react, so their saturation is unsure, and a real face may go on reacting.", "rev-vdW-DF2": 673.0, "r²SCAN+rVV10": 723.0, "optB88-vdW": 698.0, "RPBE": 648.0}, {"member": "Mo(111)", "note": "With shared crowding, 398 K. As the precursor lands, a ligand already lets go of much of its hold on the metal, so its binding includes that, and its first barriers aren't those of the whole molecule. Whether a search finds such a form is partly chance, and can make similar precursors' binding differ by over 2 eV. The precursor's carbon has no sink in the model's main runs, so any that stays shuts the face, and limits the growth by assumption. A lack of deposition by the precursor alone, or a window's upper end, is therefore no sign that it's stable. In the other limit, if its carbon can also become graphite with no barrier, which may be too easy, the precursor alone first goes on depositing at 300 °C in rev-vdW-DF2. Only bare C atoms and chains become graphite, so any other fragments can jam the face, and delay that by over 100 K. Near or below the simulated amounts of O*, DFT's layers rebuild the face or react, so their saturation is unsure, and a real face may go on reacting.", "rev-vdW-DF2": 373.0, "r²SCAN+rVV10": 398.0, "optB88-vdW": 398.0, "RPBE": 423.0}, {"member": "Mo(321)", "note": "Perhaps lower in rev-vdW-DF2, r²SCAN+rVV10 and optB88-vdW. In the model all sites are alike, and each fragment and top has the best place that was found, so on this face every site can act as the step's edge, and the terraces have no paths of their own. The precursor's carbon has no sink in the model's main runs, so any that stays shuts the face, and limits the growth by assumption. A lack of deposition by the precursor alone, or a window's upper end, is therefore no sign that it's stable. In the other limit, if its carbon can also become graphite with no barrier, which may be too easy, the precursor alone first goes on depositing at 525 °C in rev-vdW-DF2. Only bare C atoms and chains become graphite, so any other fragments can jam the face, and delay that by over 100 K. Near or below the simulated amounts of C*, NO* and O*, DFT's layers rebuild the face or react, so their saturation is unsure, and a real face may go on reacting.", "rev-vdW-DF2": 323.0, "r²SCAN+rVV10": 323.0, "optB88-vdW": 323.0, "RPBE": 373.0}], "agreement": {"margin": 25.0, "all methods but RPBE": {"on_each_member's_sign": {"agree": 3, "disagree": 0}, "on_each_pair's_order": {"agree": 3, "disagree": 0}}, "all methods": {"on_each_member's_sign": {"agree": 3, "disagree": 0}, "on_each_pair's_order": {"agree": 3, "disagree": 0}}, "r²SCAN+rVV10 against rev-vdW-DF2": {"on_each_member's_sign": {"agree": 3, "disagree": 0}, "on_each_pair's_order": {"agree": 3, "disagree": 0}, "mean_difference": 25.0, "mean_absolute_difference_as_percent_of_the_mean_size": 5.5, "mean_absolute_difference_in_changes_between_members_as_percent_of_their_mean_size": 14.3}, "optB88-vdW against rev-vdW-DF2": {"on_each_member's_sign": {"agree": 3, "disagree": 0}, "on_each_pair's_order": {"agree": 3, "disagree": 0}, "mean_difference": 16.7, "mean_absolute_difference_as_percent_of_the_mean_size": 3.7, "mean_absolute_difference_in_changes_between_members_as_percent_of_their_mean_size": 7.1}, "RPBE against rev-vdW-DF2": {"on_each_member's_sign": {"agree": 3, "disagree": 0}, "on_each_pair's_order": {"agree": 3, "disagree": 0}, "mean_difference": 25.0, "mean_absolute_difference_as_percent_of_the_mean_size": 9.1, "mean_absolute_difference_in_changes_between_members_as_percent_of_their_mean_size": 21.4}}}, {"quantity": "the lowest temperature at which the precursor by itself goes on depositing if its carbon can also become graphite with no barrier, in K", "methods_and_checks": ["Our own mean-field simulations of thermal ALD on one face of the film, every 25 °C from 50 to 650 °C, with rate constants from plane-wave DFT: rev-vdW-DF2's structures and vibrations, and each functional's single points. Doses are 10 Pa of the precursor for 2 s and 100 Pa of each co-reactant for 10 s. optB88-vdW is close kin to rev-vdW-DF2, and RPBE has no dispersion, which can give a molecule a false barrier to landing. The model has only the film's own surface and buries free carbon only where a quantity says so, so it can miss the decomposition that ends a real window. It assumes that by-products never return, so that an uphill cycle can run, that a dose of Si or B limits itself, and that just one layer of a compound film can react in a cycle, and mixes freely. It also assumes that H and a co-reactant's own species don't crowd the precursor's, though in DFT's layers they do. Many windows rest on that, so a note gives rev-vdW-DF2's value with shared crowding where it differs. Each cycle has its own list of steps, whose choice can change a carbon-bearing precursor's growth hundreds of times, and decide whether there is any. A full layer can jam, since a step's products need their whole size in it, which can give a false lack of growth. Growth can be very sensitive to those sizes: making one residue 7% smaller cut one cycle's a hundredfold, and giving fragments that differ only in H their own sizes, in place of one, moved some onsets by over 200 K, in several functionals alike. Growth counts as the film's where it's near its composition, the precursor doesn't go on depositing with its residues, and no one foreign solid stays favoured, with over one atom a nm² of its foreign elements on the face, through all the doses (in unlimited growth, the precursor's) of the last cycle, or of most of the last ones where they swing. One usually is after some dose, so a real film may be impure. Growth doesn't count as self-limited where a longer dose of the precursor, or of a co-reactant with Al or Zn, was found to raise the deposit steeply, to several layers. All four functionals put every checked deposition from a halide, a carbonyl or RuO4 too far uphill, by about half of its enthalpy's mean size, so a lack of growth, or etching, may be false even where they agree. This model missed our pass mark against published processes (70% of each outcome right, and temperatures within 50 K, better than guessing their median and 75% in order). So did an earlier version, whose cases guided its changes. It ran at its own doses, on flat faces, and is fitted to no case, but wasn't built blind to any. Growth counted, self-limited or not, at any temperature that the paper tried, unless one foreign solid stayed favoured. The figures are rev-vdW-DF2's. Its new cases are too few for a pass. Of 6 processes that grew the metal, it grew it in 3, but all of those are just old cases with one more dose. In 6 that grew an oxide or a nitride, it grew no metal, but nothing else either. For 7 precursors, its temperatures of decomposition were a mean 219 K from the published ones (42% of the absolute temperature; +162 K with its sign), or 120 K (23%; +40 K) if their carbon can become graphite, against 85 K for guessing their median. Many of the published ones are only upper bounds, and one is disputed. On the old cases, which are no test of the changes, it grew the metal in 19 of the 24 that did (RPBE in 4, and rev-vdW-DF2 in 2 if every adsorbate crowds every other), and wrongly in 3 of the 11 that didn't. It was off by 78 K (16%; +58 K) in 18 lowest reported temperatures of growth, against 47 K for guessing, and by 267 K (50%; +255 K) in 8 of decomposition, or 126 K (24%; +37 K) with graphite, against 86 K. Temperatures outside 50 to 650 °C count as those ends, and without graphite 9 of the 15 precursors didn't decompose below 650 °C. Most of the processes that grew the metal burn the ligands of Ru, Rh or Ir, and none confirms the model's growth from a chloride, or of a silicide or an aluminide. The model also missed our pass mark on published processes for Co, Cu, Ni, Pt, W and four nitrides, with no silicide or aluminide among them. They were listed beforehand, but the model was then changed after runs on closely related cycles, and a few weren't calculated. In rev-vdW-DF2 it grew the metal in 13 of 15 that did (7 if every adsorbate crowds every other, and 4 in RPBE), though two of those were only a Cu precursor's own decomposition. The count stayed at 13 until more of nitrogen's steps were added, which made it 14, but that came after these results had been seen, so the gain is no test. It grew the metal in just 2 of 12 more that had been set aside as poorer tests. It grew a conducting nitride in 2 of 10 that did, and only from 450 °C. Of 28 that gave an oxide, another nitride or nothing, it wrongly grew the conductor in 11 (4 with that crowding), and nothing in 14. With O₂ or O₃ as the only co-reactant, all 12 processes of Co, Cu, Ni and W really gave oxides, but it gave the metal in 7. It was off by a mean 122 K (23% of the absolute temperature; +89 K with its sign) in 11 lowest reported temperatures of growth, most of all on the nitrides, against 79 K for guessing their median. In 11 temperatures of decomposition, many only bounds and none on Cu or Ni, it was off by 264 K (51%; +264 K), or 135 K (26%; +84 K) with graphite, against 66 K. Those figures count as 650 °C the 2 that didn't grow below that, and the 7 that didn't decompose (1 with graphite)."], "members": [{"member": "Mo(110)", "note": "The precursor's carbon has no sink in the model's main runs, so any that stays shuts the face, and limits the growth by assumption. A lack of deposition by the precursor alone, or a window's upper end, is therefore no sign that it's stable. In the other limit, if its carbon can also become graphite with no barrier, which may be too easy, the precursor alone first goes on depositing at 575 °C in rev-vdW-DF2. Only bare C atoms and chains become graphite, so any other fragments can jam the face, and delay that by over 100 K. Near or below the simulated amounts of O*, DFT's layers rebuild the face or react, so their saturation is unsure, and a real face may go on reacting.", "rev-vdW-DF2": 848.0, "r²SCAN+rVV10": 923.0, "optB88-vdW": 823.0, "RPBE": 873.0}, {"member": "Mo(111)", "note": "With shared crowding, 598 K. As the precursor lands, a ligand already lets go of much of its hold on the metal, so its binding includes that, and its first barriers aren't those of the whole molecule. Whether a search finds such a form is partly chance, and can make similar precursors' binding differ by over 2 eV. The precursor's carbon has no sink in the model's main runs, so any that stays shuts the face, and limits the growth by assumption. A lack of deposition by the precursor alone, or a window's upper end, is therefore no sign that it's stable. In the other limit, if its carbon can also become graphite with no barrier, which may be too easy, the precursor alone first goes on depositing at 300 °C in rev-vdW-DF2. Only bare C atoms and chains become graphite, so any other fragments can jam the face, and delay that by over 100 K. Near or below the simulated amounts of O*, DFT's layers rebuild the face or react, so their saturation is unsure, and a real face may go on reacting.", "rev-vdW-DF2": 573.0, "r²SCAN+rVV10": 598.0, "optB88-vdW": 498.0, "RPBE": 673.0}, {"member": "Mo(321)", "note": "In the model all sites are alike, and each fragment and top has the best place that was found, so on this face every site can act as the step's edge, and the terraces have no paths of their own. The precursor's carbon has no sink in the model's main runs, so any that stays shuts the face, and limits the growth by assumption. A lack of deposition by the precursor alone, or a window's upper end, is therefore no sign that it's stable. In the other limit, if its carbon can also become graphite with no barrier, which may be too easy, the precursor alone first goes on depositing at 525 °C in rev-vdW-DF2. Only bare C atoms and chains become graphite, so any other fragments can jam the face, and delay that by over 100 K. Near or below the simulated amounts of C*, NO* and O*, DFT's layers rebuild the face or react, so their saturation is unsure, and a real face may go on reacting.", "rev-vdW-DF2": 798.0, "r²SCAN+rVV10": 873.0, "optB88-vdW": 798.0, "RPBE": 673.0}], "agreement": {"margin": 25.0, "all methods but RPBE": {"on_each_member's_sign": {"agree": 3, "disagree": 0}, "on_each_pair's_order": {"agree": 2, "disagree": 0, "too_close_to_tell": 1}}, "all methods": {"on_each_member's_sign": {"agree": 3, "disagree": 0}, "on_each_pair's_order": {"agree": 1, "disagree": 0, "too_close_to_tell": 2}}, "r²SCAN+rVV10 against rev-vdW-DF2": {"on_each_member's_sign": {"agree": 3, "disagree": 0}, "on_each_pair's_order": {"agree": 3, "disagree": 0}, "mean_difference": 58.3, "mean_absolute_difference_as_percent_of_the_mean_size": 7.9, "mean_absolute_difference_in_changes_between_members_as_percent_of_their_mean_size": 18.2}, "optB88-vdW against rev-vdW-DF2": {"on_each_member's_sign": {"agree": 3, "disagree": 0}, "on_each_pair's_order": {"agree": 2, "disagree": 0, "too_close_to_tell": 1}, "mean_difference": -33.3, "mean_absolute_difference_as_percent_of_the_mean_size": 4.5, "mean_absolute_difference_in_changes_between_members_as_percent_of_their_mean_size": 27.3}, "RPBE against rev-vdW-DF2": {"on_each_member's_sign": {"agree": 3, "disagree": 0}, "on_each_pair's_order": {"agree": 2, "disagree": 0, "too_close_to_tell": 1}, "mean_difference": 0.0, "mean_absolute_difference_as_percent_of_the_mean_size": 11.3, "mean_absolute_difference_in_changes_between_members_as_percent_of_their_mean_size": 81.8}}}, {"quantity": "the width of the film's window of self-limited growth up to 400 °C, in K (25 for each temperature in it)", "methods_and_checks": ["Our own mean-field simulations of thermal ALD on one face of the film, every 25 °C from 50 to 650 °C, with rate constants from plane-wave DFT: rev-vdW-DF2's structures and vibrations, and each functional's single points. Doses are 10 Pa of the precursor for 2 s and 100 Pa of each co-reactant for 10 s. optB88-vdW is close kin to rev-vdW-DF2, and RPBE has no dispersion, which can give a molecule a false barrier to landing. The model has only the film's own surface and buries free carbon only where a quantity says so, so it can miss the decomposition that ends a real window. It assumes that by-products never return, so that an uphill cycle can run, that a dose of Si or B limits itself, and that just one layer of a compound film can react in a cycle, and mixes freely. It also assumes that H and a co-reactant's own species don't crowd the precursor's, though in DFT's layers they do. Many windows rest on that, so a note gives rev-vdW-DF2's value with shared crowding where it differs. Each cycle has its own list of steps, whose choice can change a carbon-bearing precursor's growth hundreds of times, and decide whether there is any. A full layer can jam, since a step's products need their whole size in it, which can give a false lack of growth. Growth can be very sensitive to those sizes: making one residue 7% smaller cut one cycle's a hundredfold, and giving fragments that differ only in H their own sizes, in place of one, moved some onsets by over 200 K, in several functionals alike. Growth counts as the film's where it's near its composition, the precursor doesn't go on depositing with its residues, and no one foreign solid stays favoured, with over one atom a nm² of its foreign elements on the face, through all the doses (in unlimited growth, the precursor's) of the last cycle, or of most of the last ones where they swing. One usually is after some dose, so a real film may be impure. Growth doesn't count as self-limited where a longer dose of the precursor, or of a co-reactant with Al or Zn, was found to raise the deposit steeply, to several layers. All four functionals put every checked deposition from a halide, a carbonyl or RuO4 too far uphill, by about half of its enthalpy's mean size, so a lack of growth, or etching, may be false even where they agree. This model missed our pass mark against published processes (70% of each outcome right, and temperatures within 50 K, better than guessing their median and 75% in order). So did an earlier version, whose cases guided its changes. It ran at its own doses, on flat faces, and is fitted to no case, but wasn't built blind to any. Growth counted, self-limited or not, at any temperature that the paper tried, unless one foreign solid stayed favoured. The figures are rev-vdW-DF2's. Its new cases are too few for a pass. Of 6 processes that grew the metal, it grew it in 3, but all of those are just old cases with one more dose. In 6 that grew an oxide or a nitride, it grew no metal, but nothing else either. For 7 precursors, its temperatures of decomposition were a mean 219 K from the published ones (42% of the absolute temperature; +162 K with its sign), or 120 K (23%; +40 K) if their carbon can become graphite, against 85 K for guessing their median. Many of the published ones are only upper bounds, and one is disputed. On the old cases, which are no test of the changes, it grew the metal in 19 of the 24 that did (RPBE in 4, and rev-vdW-DF2 in 2 if every adsorbate crowds every other), and wrongly in 3 of the 11 that didn't. It was off by 78 K (16%; +58 K) in 18 lowest reported temperatures of growth, against 47 K for guessing, and by 267 K (50%; +255 K) in 8 of decomposition, or 126 K (24%; +37 K) with graphite, against 86 K. Temperatures outside 50 to 650 °C count as those ends, and without graphite 9 of the 15 precursors didn't decompose below 650 °C. Most of the processes that grew the metal burn the ligands of Ru, Rh or Ir, and none confirms the model's growth from a chloride, or of a silicide or an aluminide. The model also missed our pass mark on published processes for Co, Cu, Ni, Pt, W and four nitrides, with no silicide or aluminide among them. They were listed beforehand, but the model was then changed after runs on closely related cycles, and a few weren't calculated. In rev-vdW-DF2 it grew the metal in 13 of 15 that did (7 if every adsorbate crowds every other, and 4 in RPBE), though two of those were only a Cu precursor's own decomposition. The count stayed at 13 until more of nitrogen's steps were added, which made it 14, but that came after these results had been seen, so the gain is no test. It grew the metal in just 2 of 12 more that had been set aside as poorer tests. It grew a conducting nitride in 2 of 10 that did, and only from 450 °C. Of 28 that gave an oxide, another nitride or nothing, it wrongly grew the conductor in 11 (4 with that crowding), and nothing in 14. With O₂ or O₃ as the only co-reactant, all 12 processes of Co, Cu, Ni and W really gave oxides, but it gave the metal in 7. It was off by a mean 122 K (23% of the absolute temperature; +89 K with its sign) in 11 lowest reported temperatures of growth, most of all on the nitrides, against 79 K for guessing their median. In 11 temperatures of decomposition, many only bounds and none on Cu or Ni, it was off by 264 K (51%; +264 K), or 135 K (26%; +84 K) with graphite, against 66 K. Those figures count as 650 °C the 2 that didn't grow below that, and the 7 that didn't decompose (1 with graphite)."], "members": [{"member": "Mo(110)", "note": "With O2 or O3 alone, all 12 checked published processes of Co, Cu, Ni and W gave oxides, which can't grow in these cycles, so the growth of metallic Mo is probably false. The precursor's carbon has no sink in the model's main runs, so any that stays shuts the face, and limits the growth by assumption. A lack of deposition by the precursor alone, or a window's upper end, is therefore no sign that it's stable. In the other limit, if its carbon can also become graphite with no barrier, which may be too easy, the precursor alone first goes on depositing at 575 °C in rev-vdW-DF2. Only bare C atoms and chains become graphite, so any other fragments can jam the face, and delay that by over 100 K. At 275 and 450 °C in rev-vdW-DF2; 350 °C in r²SCAN+rVV10; 275 °C in optB88-vdW; 300 °C in RPBE the cycles don't settle, but swing, and their mean is given. Such swings need the model's uniform layer, and may not be real. Near or below the simulated amounts of O*, DFT's layers rebuild the face or react, so their saturation is unsure, and a real face may go on reacting.", "rev-vdW-DF2": 0.0, "r²SCAN+rVV10": 0.0, "optB88-vdW": 0.0, "RPBE": 0.0}, {"member": "Mo(111)", "note": "With shared crowding, 0 K. The precursor's own deposition leaves 50 K of rev-vdW-DF2's window if its carbon can also become graphite with no barrier. At 375 °C rev-vdW-DF2 favours solid C after MoCp(CO)2(NO), by 0.74 eV an atom; and MoO2 after O3, by 1.54 eV an atom. The model keeps such atoms on top, for another dose to remove, so a real film may be less pure, or that solid. With O2 or O3 alone, all 12 checked published processes of Co, Cu, Ni and W gave oxides, which can't grow in these cycles, so the growth of metallic Mo is probably false. As the precursor lands, a ligand already lets go of much of its hold on the metal, so its binding includes that, and its first barriers aren't those of the whole molecule. Whether a search finds such a form is partly chance, and can make similar precursors' binding differ by over 2 eV. The precursor's carbon has no sink in the model's main runs, so any that stays shuts the face, and limits the growth by assumption. A lack of deposition by the precursor alone, or a window's upper end, is therefore no sign that it's stable. In the other limit, if its carbon can also become graphite with no barrier, which may be too easy, the precursor alone first goes on depositing at 300 °C in rev-vdW-DF2. Only bare C atoms and chains become graphite, so any other fragments can jam the face, and delay that by over 100 K. MoO3 leaves as fast as its vapour pressure in the model allows at 625 to 650 °C in rev-vdW-DF2; 350 to 375 °C in RPBE. That rate is an upper bound, and the pressure can be several powers of ten off, so any etching, onset or end of growth there is unsure. Up to 400 °C the film is etched as MoO3 in only some functionals (375 °C in RPBE), so that may be their error. At 375 °C that gas's vapour pressure is about 1e-15 Pa in rev-vdW-DF2, 1e-18 Pa in r²SCAN+rVV10, 1e-16 Pa in optB88-vdW and 1e-4 Pa in RPBE. Near or below the simulated amounts of O*, DFT's layers rebuild the face or react, so their saturation is unsure, and a real face may go on reacting.", "rev-vdW-DF2": 100.0, "r²SCAN+rVV10": 50.0, "optB88-vdW": 75.0, "RPBE": 25.0}, {"member": "Mo(321)", "note": "With shared crowding, 0 K. At 350 °C rev-vdW-DF2 favours solid C after MoCp(CO)2(NO), by 0.80 eV an atom; and MoO2 after O3, by 1.69 eV an atom. The model keeps such atoms on top, for another dose to remove, so a real film may be less pure, or that solid. With O2 or O3 alone, all 12 checked published processes of Co, Cu, Ni and W gave oxides, which can't grow in these cycles, so the growth of metallic Mo is probably false. In the model all sites are alike, and each fragment and top has the best place that was found, so on this face every site can act as the step's edge, and the terraces have no paths of their own. The precursor's carbon has no sink in the model's main runs, so any that stays shuts the face, and limits the growth by assumption. A lack of deposition by the precursor alone, or a window's upper end, is therefore no sign that it's stable. In the other limit, if its carbon can also become graphite with no barrier, which may be too easy, the precursor alone first goes on depositing at 525 °C in rev-vdW-DF2. Only bare C atoms and chains become graphite, so any other fragments can jam the face, and delay that by over 100 K. MoO3 leaves as fast as its vapour pressure in the model allows at 300 to 375 °C in RPBE. That rate is an upper bound, and the pressure can be several powers of ten off, so any etching, onset or end of growth there is unsure. At 150 to 175 °C in rev-vdW-DF2; 225 °C in r²SCAN+rVV10; 275 °C in optB88-vdW the cycles don't settle, but swing, and their mean is given. Such swings need the model's uniform layer, and may not be real. Near or below the simulated amounts of C*, NO* and O*, DFT's layers rebuild the face or react, so their saturation is unsure, and a real face may go on reacting.", "rev-vdW-DF2": 125.0, "r²SCAN+rVV10": 50.0, "optB88-vdW": 100.0, "RPBE": 100.0}], "agreement": {"margin": 25.0, "all methods but RPBE": {"on_each_member's_sign": {"agree": 2, "disagree": 0, "too_close_to_tell": 1}, "on_each_pair's_order": {"agree": 2, "disagree": 0, "too_close_to_tell": 1}}, "all methods": {"on_each_member's_sign": {"agree": 1, "disagree": 0, "too_close_to_tell": 2}, "on_each_pair's_order": {"agree": 1, "disagree": 0, "too_close_to_tell": 2}}, "r²SCAN+rVV10 against rev-vdW-DF2": {"on_each_member's_sign": {"agree": 2, "disagree": 0, "too_close_to_tell": 1}, "on_each_pair's_order": {"agree": 2, "disagree": 0, "too_close_to_tell": 1}, "mean_difference": -41.7, "mean_absolute_difference_as_percent_of_the_mean_size": 55.6, "mean_absolute_difference_in_changes_between_members_as_percent_of_their_mean_size": 60.0}, "optB88-vdW against rev-vdW-DF2": {"on_each_member's_sign": {"agree": 2, "disagree": 0, "too_close_to_tell": 1}, "on_each_pair's_order": {"agree": 2, "disagree": 0, "too_close_to_tell": 1}, "mean_difference": -16.7, "mean_absolute_difference_as_percent_of_the_mean_size": 22.2, "mean_absolute_difference_in_changes_between_members_as_percent_of_their_mean_size": 20.0}, "RPBE against rev-vdW-DF2": {"on_each_member's_sign": {"agree": 1, "disagree": 0, "too_close_to_tell": 2}, "on_each_pair's_order": {"agree": 1, "disagree": 0, "too_close_to_tell": 2}, "mean_difference": -33.3, "mean_absolute_difference_as_percent_of_the_mean_size": 44.4, "mean_absolute_difference_in_changes_between_members_as_percent_of_their_mean_size": 60.0}}}]}